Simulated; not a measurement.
{"series": "Paramagnetic pairs with an interstitial H in tetragonal SrTiO₃, at the charge 0", "what_changes": "its partner (a small v is a vacancy)", "about": "These values are gathered from the members' own records, and the series may have further members that aren't given here. A pair of members is compared in the methods that have both. The methods disagree on it if two put it in opposite orders, each by more than any stated margin, and it's otherwise too close to tell if one is within that margin. Signs are counted likewise. A percentage is null where the mean size is within the margin. Agreement between methods doesn't show that they're right.", "quantities": [{"quantity": "the principal hyperfine coupling of ¹⁷O, for the shell and along the axis where it's largest in HSE06, in MHz", "methods_and_checks": ["These are calculated by DFT in VASP, in HSE06, a dielectric-dependent PBE0, r²SCAN and PBEsol, all at HSE06's static structure, with no spin–orbit coupling. Even in the hybrids, a small isotropic part can be off by tens of per cent or more for that reason, as each record's tests on radicals show. Each cell has one k-point. For the same spin density a coupling goes as 1/S. Against measured couplings, HSE06's median error in size was 7% for nuclei other than transition-metal guests' own, which passed our check, and 39% for those, which missed it: d³ and d⁵ ions were too small, and the d⁷ and d⁸ ions of Co, Ni and Cu too large."], "members": [{"member": "Mg_Ti, S = 1/2", "note": "its own record has a further note; never the lowest charge", "HSE06": -263.0, "DD-PBE0": -238.0, "r²SCAN": -249.0, "PBEsol": -146.0}, {"member": "v_Sr, S = 1/2", "note": "its own record has a further note; never the lowest charge", "HSE06": -281.0, "DD-PBE0": -256.0, "r²SCAN": -271.0, "PBEsol": -156.0}], "agreement": {"margin": 1.0, "all methods": {"on_each_member's_sign": {"agree": 2, "disagree": 0}, "on_each_pair's_order": {"agree": 1, "disagree": 0}}, "DD-PBE0 against HSE06": {"on_each_member's_sign": {"agree": 2, "disagree": 0}, "on_each_pair's_order": {"agree": 1, "disagree": 0}, "mean_difference": 25.0, "mean_absolute_difference_as_percent_of_the_mean_size": 9.2, "mean_absolute_difference_in_changes_between_members_as_percent_of_their_mean_size": 0.0}, "r²SCAN against HSE06": {"on_each_member's_sign": {"agree": 2, "disagree": 0}, "on_each_pair's_order": {"agree": 1, "disagree": 0}, "mean_difference": 12.0, "mean_absolute_difference_as_percent_of_the_mean_size": 4.4, "mean_absolute_difference_in_changes_between_members_as_percent_of_their_mean_size": 22.2}, "PBEsol against HSE06": {"on_each_member's_sign": {"agree": 2, "disagree": 0}, "on_each_pair's_order": {"agree": 1, "disagree": 0}, "mean_difference": 121.0, "mean_absolute_difference_as_percent_of_the_mean_size": 44.5, "mean_absolute_difference_in_changes_between_members_as_percent_of_their_mean_size": 44.4}}}, {"quantity": "the principal hyperfine coupling of ⁸⁷Sr, for the shell and along the axis where it's largest in HSE06, in MHz", "methods_and_checks": ["These are calculated by DFT in VASP, in HSE06, a dielectric-dependent PBE0, r²SCAN and PBEsol, all at HSE06's static structure, with no spin–orbit coupling. Even in the hybrids, a small isotropic part can be off by tens of per cent or more for that reason, as each record's tests on radicals show. Each cell has one k-point. For the same spin density a coupling goes as 1/S. Against measured couplings, HSE06's median error in size was 7% for nuclei other than transition-metal guests' own, which passed our check, and 39% for those, which missed it: d³ and d⁵ ions were too small, and the d⁷ and d⁸ ions of Co, Ni and Cu too large."], "members": [{"member": "Mg_Ti, S = 1/2", "note": "its own record has a further note; never the lowest charge", "HSE06": 3.68, "DD-PBE0": 3.71, "r²SCAN": 4.26, "PBEsol": 2.57}, {"member": "v_Sr, S = 1/2", "note": "its own record has a further note; never the lowest charge", "HSE06": 4.1, "DD-PBE0": 4.0, "r²SCAN": 4.41, "PBEsol": 2.52}], "agreement": {"margin": 1.0, "all methods": {"on_each_member's_sign": {"agree": 2, "disagree": 0}, "on_each_pair's_order": {"agree": 0, "disagree": 0, "too_close_to_tell": 1}}, "DD-PBE0 against HSE06": {"on_each_member's_sign": {"agree": 2, "disagree": 0}, "on_each_pair's_order": {"agree": 0, "disagree": 0, "too_close_to_tell": 1}, "mean_difference": -0.035, "mean_absolute_difference_as_percent_of_the_mean_size": 1.7, "mean_absolute_difference_in_changes_between_members_as_percent_of_their_mean_size": null}, "r²SCAN against HSE06": {"on_each_member's_sign": {"agree": 2, "disagree": 0}, "on_each_pair's_order": {"agree": 0, "disagree": 0, "too_close_to_tell": 1}, "mean_difference": 0.445, "mean_absolute_difference_as_percent_of_the_mean_size": 11.4, "mean_absolute_difference_in_changes_between_members_as_percent_of_their_mean_size": null}, "PBEsol against HSE06": {"on_each_member's_sign": {"agree": 2, "disagree": 0}, "on_each_pair's_order": {"agree": 0, "disagree": 0, "too_close_to_tell": 1}, "mean_difference": -1.34, "mean_absolute_difference_as_percent_of_the_mean_size": 34.6, "mean_absolute_difference_in_changes_between_members_as_percent_of_their_mean_size": null}}}, {"quantity": "the principal hyperfine coupling of ⁴⁷Ti, for the shell and along the axis where it's largest in HSE06, in MHz", "methods_and_checks": ["These are calculated by DFT in VASP, in HSE06, a dielectric-dependent PBE0, r²SCAN and PBEsol, all at HSE06's static structure, with no spin–orbit coupling. Even in the hybrids, a small isotropic part can be off by tens of per cent or more for that reason, as each record's tests on radicals show. Each cell has one k-point. For the same spin density a coupling goes as 1/S. Against measured couplings, HSE06's median error in size was 7% for nuclei other than transition-metal guests' own, which passed our check, and 39% for those, which missed it: d³ and d⁵ ions were too small, and the d⁷ and d⁸ ions of Co, Ni and Cu too large."], "members": [{"member": "Mg_Ti, S = 1/2", "note": "its own record has a further note; never the lowest charge", "HSE06": 4.16, "DD-PBE0": 3.76, "r²SCAN": 5.24, "PBEsol": 2.66}, {"member": "v_Sr, S = 1/2", "note": "its own record has a further note; never the lowest charge", "HSE06": 3.79, "DD-PBE0": 3.43, "r²SCAN": 5.05, "PBEsol": 2.37}], "agreement": {"margin": 1.0, "all methods": {"on_each_member's_sign": {"agree": 2, "disagree": 0}, "on_each_pair's_order": {"agree": 0, "disagree": 0, "too_close_to_tell": 1}}, "DD-PBE0 against HSE06": {"on_each_member's_sign": {"agree": 2, "disagree": 0}, "on_each_pair's_order": {"agree": 0, "disagree": 0, "too_close_to_tell": 1}, "mean_difference": -0.38, "mean_absolute_difference_as_percent_of_the_mean_size": 9.6, "mean_absolute_difference_in_changes_between_members_as_percent_of_their_mean_size": null}, "r²SCAN against HSE06": {"on_each_member's_sign": {"agree": 2, "disagree": 0}, "on_each_pair's_order": {"agree": 0, "disagree": 0, "too_close_to_tell": 1}, "mean_difference": 1.17, "mean_absolute_difference_as_percent_of_the_mean_size": 29.4, "mean_absolute_difference_in_changes_between_members_as_percent_of_their_mean_size": null}, "PBEsol against HSE06": {"on_each_member's_sign": {"agree": 2, "disagree": 0}, "on_each_pair's_order": {"agree": 0, "disagree": 0, "too_close_to_tell": 1}, "mean_difference": -1.46, "mean_absolute_difference_as_percent_of_the_mean_size": 36.7, "mean_absolute_difference_in_changes_between_members_as_percent_of_their_mean_size": null}}}]}